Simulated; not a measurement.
{"material": "amorphous Si₁₅As₁₄Te₇₁", "family": "chalcogenide glasses", "design": {"Ge": 0, "As": 14, "Sb": 0, "Si": 15, "Ga": 0, "chalcogens": {"Te": 100}}, "nominal_atomic_percent": {"Si": 15, "As": 14, "Te": 71.0}, "method": "One small cell of this glass, which a learned potential quenched from the melt. r²SCAN-D3 in the DFT code relaxed the atoms without spin, in a cell whose volume the potential had set, and HSE06 was run on the result. A gap lies between a cell's highest filled and lowest empty levels at Γ. The gap without tail states leaves about four orbitals per hundred atoms out of each band. The formation energy is from the elements' crystals, with no correction. The quench is many orders of magnitude faster than any real melt's, and the glass has no hydrogen or pores, so a deposited film may be denser or lighter. This composition may crystallise or unmix when it is really melted. In tests r²SCAN-D3 lowered the potential's resting cells by 20 to 75 meV/atom, so the potential's structures are approximate.", "check_against_measurements": "None of these values has been checked against measurements.", "atoms_in_the_cell": {"As": 12, "Si": 12, "Te": 58}, "shows_crystalline_order": false, "formation_energy_ev_per_atom": 0.068, "r2scan_gap_ev": 0.247, "r2scan_gap_without_tail_states_ev": 1.193, "hse06_gap_ev": 0.33, "hse06_gap_without_tail_states_ev": 1.564, "relaxation": {"converged": true, "steps": 13, "energy_change_ev": -2.369, "largest_force_left_ev_per_angstrom": 0.044}, "structure_from_the_learned_potential": {"cubic_cell_side_angstrom": 14.205, "positions_angstrom": {"As": [[0.173, 12.836, 6.461], [12.257, 9.896, 2.106], [8.274, 11.869, 8.03], [0.721, 2.133, 9.327], [0.496, 9.125, 13.679], [14.11, 8.248, 1.711], [5.588, 12.512, 5.431], [5.403, 1.509, 4.343], [9.933, 9.676, 13.699], [1.61, 1.857, 5.368], [4.219, 9.123, 12.424], [10.12, 0.53, 9.322]], "Si": [[12.32, 6.697, 1.295], [3.323, 4.632, 8.915], [10.153, 2.021, 11.201], [5.846, 4.221, 6.343], [13.009, 10.136, 4.338], [11.993, 8.573, 6.909], [2.801, 9.265, 0.131], [5.336, 10.3, 6.361], [13.681, 0.921, 10.97], [8.0, 3.753, 12.746], [0.465, 11.764, 4.338], [13.838, 0.535, 5.078]], "Te": [[13.748, 13.576, 2.824], [5.513, 3.902, 12.728], [10.709, 7.125, 9.803], [13.86, 7.963, 5.331], [2.338, 5.249, 0.896], [6.536, 9.022, 4.525], [13.755, 4.235, 6.383], [10.519, 7.948, 2.603], [11.848, 10.754, 12.236], [2.522, 13.947, 6.809], [3.064, 11.64, 0.976], [8.742, 1.378, 13.196], [0.861, 13.853, 12.637], [9.357, 1.283, 2.621], [11.734, 6.591, 13.03], [9.269, 11.962, 0.643], [12.798, 8.907, 9.281], [2.689, 10.749, 3.704], [1.818, 5.832, 7.298], [11.199, 10.789, 5.953], [4.646, 12.251, 12.232], [7.0, 4.926, 2.098], [0.901, 4.509, 3.276], [9.002, 5.446, 0.125], [5.048, 1.071, 12.316], [0.328, 6.927, 12.27], [4.679, 2.7, 7.998], [3.4, 6.541, 12.277], [8.017, 9.468, 11.904], [4.571, 4.034, 4.144], [2.102, 3.685, 10.917], [12.356, 2.603, 12.304], [5.992, 6.638, 6.996], [9.891, 13.928, 4.811], [2.585, 8.942, 9.351], [6.557, 13.774, 7.506], [12.572, 4.353, 2.172], [12.413, 13.466, 9.567], [12.875, 3.751, 8.983], [3.505, 12.8, 9.73], [6.541, 9.952, 8.565], [8.688, 12.829, 10.435], [10.182, 6.833, 7.061], [6.642, 0.872, 2.076], [3.768, 1.25, 0.649], [8.973, 4.118, 10.441], [8.183, 3.317, 6.039], [1.185, 11.271, 10.03], [11.619, 13.003, 13.827], [7.703, 11.575, 4.137], [2.894, 9.678, 6.599], [3.054, 0.508, 3.555], [3.499, 7.572, 1.914], [11.751, 1.791, 5.678], [5.071, 6.325, 9.665], [8.77, 5.344, 4.224], [6.336, 8.691, 13.937], [1.181, 2.019, 14.095]]}}, "structure_relaxed_by_dft": {"cubic_cell_side_angstrom": 14.205, "positions_angstrom": {"As": [[0.224, 12.368, 6.615], [12.105, 10.016, 2.083], [8.27, 11.55, 8.307], [0.854, 1.941, 9.335], [0.53, 9.339, 13.701], [14.076, 8.486, 1.742], [5.541, 12.469, 5.465], [5.182, 1.414, 4.44], [9.857, 9.82, 13.552], [1.747, 1.439, 5.853], [4.358, 9.253, 12.367], [10.06, 0.3, 9.34]], "Si": [[12.313, 6.983, 1.191], [3.29, 4.491, 8.746], [10.063, 1.993, 11.047], [6.05, 4.038, 6.388], [12.952, 10.179, 4.281], [11.973, 8.673, 7.004], [2.877, 9.439, 0.052], [5.394, 10.287, 6.538], [13.674, 0.942, 10.993], [8.076, 3.863, 12.637], [0.529, 11.67, 4.334], [13.917, 0.165, 5.364]], "Te": [[13.905, 13.623, 2.929], [5.654, 4.429, 12.772], [11.02, 6.615, 9.795], [13.832, 8.096, 5.378], [2.934, 5.311, 1.008], [6.815, 8.973, 4.917], [13.919, 4.096, 6.195], [10.499, 8.011, 2.649], [11.561, 11.233, 12.058], [2.537, 13.46, 7.164], [3.293, 11.821, 0.906], [8.576, 1.385, 12.971], [0.344, 13.806, 12.938], [9.088, 1.216, 2.516], [11.636, 7.262, 12.968], [8.697, 12.067, 0.326], [12.653, 8.911, 9.401], [2.769, 10.825, 3.656], [1.911, 5.663, 6.991], [11.131, 10.807, 5.935], [4.944, 12.508, 12.616], [7.137, 4.645, 1.998], [1.016, 4.851, 2.969], [9.249, 5.273, 0.145], [5.064, 1.613, 12.567], [0.279, 7.108, 12.322], [4.864, 2.605, 8.12], [3.207, 6.819, 12.01], [8.141, 9.097, 11.734], [4.783, 4.032, 4.192], [2.097, 3.725, 10.826], [12.262, 2.812, 11.949], [6.5, 6.375, 7.124], [9.959, 13.642, 4.475], [2.514, 8.962, 9.268], [7.005, 13.617, 7.286], [12.798, 4.558, 1.682], [12.471, 13.455, 9.558], [12.967, 3.504, 8.723], [3.419, 13.16, 10.346], [6.127, 10.182, 8.954], [8.497, 12.811, 10.637], [10.163, 6.953, 7.112], [6.463, 0.448, 2.296], [3.524, 1.676, 0.654], [8.835, 4.062, 10.187], [8.292, 2.974, 5.893], [1.405, 11.301, 10.417], [11.18, 13.215, 13.952], [7.223, 11.48, 3.649], [2.97, 9.486, 6.557], [2.819, 0.615, 3.572], [3.731, 7.84, 1.842], [11.687, 1.304, 5.783], [4.725, 6.518, 9.358], [8.793, 5.097, 4.211], [6.37, 8.523, 13.856], [0.861, 2.026, 0.014]]}}, "run_times": ["a learned potential's quench at 0.5 K/ps in LAMMPS, 4 melts to a run, 4 runs (400 atoms): 4,627 to 6,967 s each on 4 vCPUs (AMD EPYC).", "a learned potential's quench of 6 small cells in LAMMPS (82 atoms): 184 s on 4 vCPUs (AMD EPYC).", "r²SCAN-D3 relaxation, 6 runs (77 to 82 atoms): 227 to 1,144 s each on 16 vCPUs (Intel Xeon).", "r²SCAN-D3 single point, 6 runs (77 to 82 atoms): 11 to 27 s each on 16 vCPUs (AMD EPYC, Intel Xeon).", "HSE06 single point, 6 runs (77 to 82 atoms): 33 to 98 s each on 16 vCPUs (Intel Xeon)."]}